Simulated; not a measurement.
{"formula": "KAtBr4", "space_group": "I4/mcm", "property": "band gap", "method": {"name": "HSE06, without phonons or spin–orbit coupling, but for the values that name the coupling", "program": "dft", "known_error": "We have no test against measurement on compounds of Po or At, and in our tests on 56 of Tl, Pb or Bi, HSE06 without spin–orbit coupling missed the measured gap by 0.5 eV on average, and was usually too wide."}, "notes": ["HSE06's band edges were sought on its k-mesh, at points where the ground state's bands lie at or near their edges, and where its own levels pointed to a narrower gap. So a place that symmetry doesn't fix is usually taken from those bands, and is only rough.", "The change that spin–orbit coupling makes to the gap is from HSE06 made self-consistent with it.", "In our tests on 16 gaps under 4 eV, HSE06 with the coupling was 0.2 eV narrower than measured on average, and it can be 1 eV narrower in an ionic crystal.", "Coordinates of k are in the reciprocal axes of the conventional cell.", "The remaining notes are on the crystal's structure and ground state.", "Nearly all the compounds of At from which the hull is built are copies of like elements' compounds, so a missing competing phase is likelier than usual.", "Spin–orbit coupling, left out unless a result names it, is strong in At. In our r²SCAN tests it raised four astatides' formation energies by 0.2 eV per At atom, lowered KAtF₄'s by as much, and narrowed the astatides' gaps by up to 0.9 eV."], "values": {"band_gap_eV": 2.77, "gap_type": "indirect", "valence_top_at": "near k = (0.14, 0.14, 1)", "conduction_bottom_at": "zone-boundary point k = (0.5, 0.5, 0)", "least_direct_gap_eV": 2.82, "least_direct_gap_at": "zone-boundary point k = (0, 0, 1)", "band_gap_with_spin_orbit_eV": 2.61, "gap_type_with_spin_orbit": "direct, or nearly so", "least_direct_gap_with_spin_orbit_eV": 2.61}, "structure": {"cell": {"a": 7.898, "c": 14.102}, "sites": [["K", "4a", 0, 0, 0.25], ["At", "4d", 0, 0.5, 0], ["Br", "16l", 0.1763, 0.6763, 0.1362]], "relaxed_in": "r²SCAN+rVV10", "starting_structure": "a guess, made by putting other elements into another crystal's structure, with its cell estimated from like compounds, by learned potentials and a fit to DFT's volumes"}, "ground_state": {"method": "r²SCAN+rVV10", "program": "dft", "energy_above_hull_meV_per_atom": 0, "band_gap_eV": 2.1, "band_gap_with_spin_orbit_eV": 2.0, "magnetic_order": "none"}, "run_times": {"this_property": ["HSE06 single point with band energies, 2 runs (12 atoms): 37 s (3×3×3 k-mesh, bands at 7 k-points) and 46 s (16 k-points, bands at 2 k-points) on 16 vCPUs (Intel Xeon).", "HSE06+SOC single point with band energies (12 atoms, 16 k-points, bands at 2 k-points): 4.7 min on 32 vCPUs (Intel Xeon).", "Together these used 2.9 vCPU-hours."]}}